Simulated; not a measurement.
{"material": "Cccm SrGa₂Te₄(010) on P3₁21 Te(10-10)", "family": "junctions of semiconductors and insulators", "design": {"substrate": "Te", "film": "SrGa2Te4", "fit": 1}, "method": "One abrupt interface between two stoichiometric slabs in vacuum, at 0 K, with the film strained to the substrate. Indices are on the axes of each space group's standard setting. Each crystal was relaxed beforehand in r²SCAN+rVV10 in VASP. The learned potential PET-MAD ranked its faces and endings, and with D3 chose the arrangement, and but for magnetic metals and some other magnets set the film's thinning and inner displacements and each slab's far face, which DFT holds as they are. r²SCAN+rVV10 in our DFT code (PAW, 480 eV, dipole correction) relaxed up to 6 Å on each side of the interface, and the same atoms of each slab alone, for up to three pairs of endings. The values are those of the pair with the highest work of separation less the cost of its two cuts, which is the potential's less what the bare slabs gain in DFT. Band edges are those of the unstrained bulk crystals in HSE06, plus any spin–orbit shift from r²SCAN in VASP, lined up by the atoms' potentials in each slab's middle, and followed to the interface along any field there.", "check_against_measurements": {"summary": "The valence offsets were compared with published measurements on 103 pairs, whatever face was measured, and the conduction offsets on 40, many of them derived from measured gaps. They were 0.91 and 0.93 eV off (root mean square). Half of the valence offsets were within 0.38 eV, but 19 missed by over 1 eV, and the worst by 3.9 eV. Sorted afterwards, those with a face that is said to be made neutral by a partly filled plane, or with a warning of a field, did no better than predicting no change, and those with a gap of over 6 eV were about 1.2 eV off. The work and the dipole are unchecked. About a fifth of the library was added after this comparison: most of its magnets, ordered alloys and semimetals, every crystal of over 24 atoms, and those with Pr, Nd or a noble gas.", "properties": {"valence offset": {"bar": "missed, with a mean error in a change of 0.92 eV, against a bar of 0.35 and 1.76 for predicting no change", "least_change_taken_as_resolved": "0.95 eV"}, "conduction offset": {"bar": "missed, with a mean error in a change of 0.70 eV, against a bar of 0.35 and 1.42 for predicting no change", "least_change_taken_as_resolved": "0.95 eV"}}}, "known_limit": "Our DFT code often warns that a k-mesh, which is shifted off Γ, lacks the crystal's symmetry. For 107 bulk crystals with that warning, the HSE06 gaps were within 0.1 eV of VASP's. Its effect on the slabs is untested.", "warnings": ["Nothing tests how far the two crystals would react in time, or whether this interface could be grown. Other faces, endings or oxygen contents can give very different values."], "caution": "Some of these results are doubtful; see the notes after them.", "substrate": {"formula": "Te", "space_group": "P3_121", "lattice_lengths_A": [4.467, 4.467, 5.95], "face": "(10-10)", "cells_in_the_ending": 1, "outer_planes_before_relaxing": "Te, Te at 1.0 Å, Te at 2.1 Å", "hse06_gap_eV": 0.41, "r2scan_rvv10_gap_without_spin_orbit_coupling_eV": 0.34, "spin_orbit_coupling_included": true, "bare_ionisation_energy_eV": 4.7, "bare_electron_affinity_eV": 4.29}, "film": {"formula": "SrGa2Te4", "space_group": "Cccm", "lattice_lengths_A": [6.724, 11.68, 11.715], "face": "(010)", "cells_in_the_ending": 1, "outer_planes_before_relaxing": "Sr, Te₂ at 0.9 Å, Ga₄Te₄ at 2.9 Å (the cut goes through a plane of Sr₂, and leaves it partly filled, with Sr)", "on_the_relaxed_bare_face": "each element's outermost atom lies at a depth of 0.0 Å for Sr, 0.2 Å for Te and 2.1 Å for Ga", "note": "The lattice lengths are the unstrained crystal's, and the bare levels the strained film's.", "hse06_gap_eV": 0.85, "r2scan_rvv10_gap_without_spin_orbit_coupling_eV": 0.66, "spin_orbit_coupling_included": true, "bare_ionisation_energy_eV": 4.18, "bare_electron_affinity_eV": 3.34}, "fit": "2 cells of SrGa₂Te₄(010) on 6 of Te(10-10), with [001] along [0001], in 159.5 Å² and 220 atoms; the film is strained by +1.6% and −0.4% in the plane and −0.1% along its normal", "values": {"valence_offset_eV": 0.01, "conduction_offset_eV": 0.44, "work_of_separation_J_per_m2": 0.33, "shortest_distance_across_A": 3.18, "interface_dipole_eV": -0.51, "alignment": "between types I and II, as the two valence edges are nearly level"}, "standard_errors": {}, "definitions": {"valence_offset_eV": "The film's valence edge less the substrate's.", "conduction_offset_eV": "The film's conduction edge less the substrate's.", "work_of_separation_J_per_m2": "The energy to part the interface into two relaxed slabs, with the film still strained.", "shortest_distance_across_A": "The shortest distance between an atom of the substrate and one of the film.", "interface_dipole_eV": "How far joining raises the film's levels against the substrate's, from where a common vacuum level puts them."}, "search": ["the learned potential PET-MAD, with D3's dispersion, relaxed 32 placings, and has a work of separation of 0.36 J/m² for this one", "Te ends, before relaxing and in one cell of its face, in Te, Te at 1.0 Å, Te at 2.1 Å", "SrGa₂Te₄ ends, before relaxing and in one cell of its face, in Sr, Te₂ at 0.9 Å, Ga₄Te₄ at 2.9 Å (the cut goes through a plane of Sr₂, and leaves it partly filled, with Sr)"], "other_endings": [], "bonding": "shortest distance across 3.18 Å (Sr–Te, the film's atom first); contacts within 1.17 times their covalent radii and 0.7 Å of both atoms' shortest: Sr–Te 3.8 per nm² at 3.18–3.87 Å", "structure": {"cell_A": [[0.0, 11.901, 0.0], [-13.4, 0.0, 0.0], [0.0, 0.0, 60.48]], "symbols": "Te Te Te Te Te Te Te Te Te Te Te Te Te Te Te Te Te Te Te Te Te Te Te Te Te Te Te Te Te Te Te Te Te Te Te Te Te Te Te Te Te Te Te Te Te Te Te Te Te Te Te Te Te Te Te Te Te Te Te Te Te Te Te Te Te Te Te Te Te Te Te Te Te Te Te Te Te Te Te Te Te Te Te Te Te Te Te Te Te Te Te Te Te Te Te Te Te Te Te Te Te Te Te Te Te Te Te Te Sr Te Te Ga Ga Te Te Te Te Ga Ga Te Te Sr Sr Te Te Ga Ga Te Te Te Te Ga Ga Te Te Sr Sr Te Te Ga Ga Te Te Te Te Ga Ga Te Te Sr Sr Te Te Ga Ga Te Te Te Te Ga Ga Te Te Sr Sr Te Te Ga Ga Te Te Te Te Ga Ga Te Te Sr Sr Te Te Ga Ga Te Te Te Te Ga Ga Te Te Sr Sr Te Te Ga Ga Te Te Te Te Ga Ga Te Te Sr Sr Te Te Ga Ga Te Te Te Te Ga Ga Te Te Sr", "substrate_atoms": 108, "positions_from_the_learned_potential_A": [[-6.18, 11.79, 7.43], [-7.86, 1.9, 8.34], [-6.12, 3.88, 9.45], [-8.36, 11.89, 11.35], [-5.65, 1.98, 12.36], [-8.34, 3.97, 13.39], [-6.11, 0.0, 15.2], [-7.88, 1.98, 16.23], [-6.11, 3.97, 17.26], [-8.34, 0.0, 19.07], [-5.65, 1.98, 20.1], [-8.34, 3.97, 21.12], [-6.11, 0.0, 22.94], [-7.88, 1.98, 23.97], [-6.09, 3.95, 24.95], [-8.41, 0.21, 26.85], [-5.66, 2.07, 28.08], [-8.41, 3.99, 29.17], [-6.18, 5.84, 7.43], [-7.86, 7.85, 8.34], [-6.12, 9.83, 9.45], [-8.36, 5.94, 11.35], [-5.65, 7.93, 12.36], [-8.34, 9.92, 13.39], [-6.11, 5.95, 15.2], [-7.88, 7.93, 16.23], [-6.11, 9.92, 17.26], [-8.34, 5.95, 19.07], [-5.65, 7.93, 20.1], [-8.34, 9.92, 21.12], [-6.11, 5.95, 22.94], [-7.88, 7.93, 23.97], [-6.14, 9.94, 25.0], [-8.22, 5.87, 27.05], [-5.65, 8.03, 27.87], [-9.04, 10.17, 28.85], [-1.72, 11.79, 7.43], [-3.4, 1.9, 8.34], [-1.65, 3.88, 9.45], [-3.89, 11.89, 11.35], [-1.18, 1.98, 12.36], [-3.87, 3.97, 13.39], [-1.64, 0.0, 15.2], [-3.42, 1.98, 16.23], [-1.64, 3.97, 17.26], [-3.87, 0.0, 19.07], [-1.18, 1.98, 20.1], [-3.87, 3.97, 21.12], [-1.64, 0.0, 22.94], [-3.42, 1.98, 23.97], [-1.67, 3.99, 25.03], [-3.94, 0.17, 26.86], [-1.14, 2.05, 27.84], [-3.85, 3.95, 29.05], [-1.72, 5.84, 7.43], [-3.4, 7.85, 8.34], [-1.65, 9.83, 9.45], [-3.89, 5.94, 11.35], [-1.18, 7.93, 12.36], [-3.87, 9.92, 13.39], [-1.64, 5.95, 15.2], [-3.42, 7.93, 16.23], [-1.64, 9.92, 17.26], [-3.87, 5.95, 19.07], [-1.18, 7.93, 20.1], [-3.87, 9.92, 21.12], [-1.64, 5.95, 22.94], [-3.42, 7.93, 23.97], [-1.68, 9.93, 24.97], [-3.91, 5.9, 27.04], [-1.25, 7.94, 27.89], [-3.98, 10.09, 28.95], [-10.65, 11.79, 7.43], [-12.33, 1.9, 8.34], [-10.58, 3.88, 9.45], [-12.83, 11.89, 11.35], [-10.12, 1.98, 12.36], [-12.81, 3.97, 13.39], [-10.57, 0.0, 15.2], [-12.35, 1.98, 16.23], [-10.57, 3.97, 17.26], [-12.81, 0.0, 19.07], [-10.12, 1.98, 20.1], [-12.81, 3.97, 21.12], [-10.57, 0.0, 22.94], [-12.35, 1.98, 23.97], [-10.59, 4.01, 25.02], [-12.78, 0.21, 26.61], [-10.15, 2.16, 27.98], [-13.0, 4.05, 29.07], [-10.65, 5.84, 7.43], [-12.33, 7.85, 8.34], [-10.58, 9.83, 9.45], [-12.83, 5.94, 11.35], [-10.12, 7.93, 12.36], [-12.81, 9.92, 13.39], [-10.57, 5.95, 15.2], [-12.35, 7.93, 16.23], [-10.57, 9.92, 17.26], [-12.81, 5.95, 19.07], [-10.12, 7.93, 20.1], [-12.81, 9.92, 21.12], [-10.57, 5.95, 22.94], [-12.35, 7.93, 23.97], [-10.54, 9.91, 24.94], [-12.91, 5.89, 26.95], [-10.14, 7.79, 27.78], [-12.6, 9.87, 28.36], [-0.43, 3.76, 53.05], [-8.59, 6.71, 52.94], [-12.37, 0.8, 52.94], [-10.35, 6.84, 50.97], [-10.61, 0.68, 50.98], [-12.02, 4.77, 50.74], [-12.05, 8.82, 50.96], [-8.95, 2.74, 50.74], [-8.91, 10.59, 50.97], [-0.33, 6.84, 50.77], [-7.24, 0.67, 50.78], [-8.8, 6.75, 48.83], [-12.17, 0.76, 48.84], [-10.48, 3.76, 47.96], [-10.48, 9.71, 47.96], [-12.06, 6.74, 47.07], [-8.9, 0.78, 47.08], [-7.14, 6.74, 45.15], [-0.42, 0.78, 45.15], [-8.8, 4.68, 45.05], [-8.8, 8.79, 45.05], [-12.16, 2.84, 45.05], [-12.16, 10.63, 45.05], [-10.47, 6.73, 44.94], [-10.49, 0.78, 44.94], [-12.25, 6.73, 43.02], [-8.71, 0.78, 43.02], [-0.43, 3.76, 42.13], [-0.43, 9.71, 42.13], [-8.71, 6.74, 41.24], [-12.25, 0.78, 41.24], [-10.49, 6.74, 39.31], [-10.47, 0.78, 39.32], [-12.15, 4.68, 39.21], [-12.15, 8.79, 39.21], [-8.81, 2.84, 39.21], [-8.81, 10.63, 39.21], [-0.42, 6.73, 39.11], [-7.14, 0.78, 39.11], [-8.9, 6.73, 37.18], [-12.06, 0.78, 37.18], [-10.48, 3.76, 36.29], [-10.48, 9.71, 36.3], [-12.1, 6.73, 35.42], [-8.89, 0.8, 35.4], [-7.22, 6.63, 33.56], [-0.35, 0.87, 33.44], [-8.92, 4.67, 33.35], [-8.83, 8.76, 33.42], [-12.06, 2.85, 33.22], [-12.08, 10.69, 33.35], [-10.54, 6.73, 33.25], [-10.38, 0.83, 33.18], [-12.34, 6.84, 31.34], [-8.47, 0.83, 31.35], [-0.84, 9.67, 31.05], [-7.13, 3.76, 53.05], [-1.89, 6.71, 52.94], [-5.67, 0.8, 52.94], [-3.65, 6.84, 50.97], [-3.91, 0.68, 50.98], [-5.32, 4.77, 50.74], [-5.35, 8.82, 50.96], [-2.25, 2.74, 50.74], [-2.22, 10.59, 50.97], [-7.03, 6.84, 50.77], [-0.54, 0.67, 50.78], [-2.1, 6.75, 48.83], [-5.47, 0.76, 48.84], [-3.78, 3.76, 47.96], [-3.78, 9.71, 47.96], [-5.36, 6.74, 47.07], [-2.2, 0.78, 47.08], [-0.44, 6.74, 45.15], [-7.12, 0.78, 45.15], [-2.1, 4.68, 45.05], [-2.1, 8.79, 45.05], [-5.46, 2.84, 45.05], [-5.46, 10.63, 45.05], [-3.77, 6.73, 44.94], [-3.79, 0.78, 44.94], [-5.55, 6.73, 43.02], [-2.01, 0.78, 43.02], [-7.13, 3.76, 42.13], [-7.13, 9.71, 42.13], [-2.01, 6.74, 41.24], [-5.55, 0.78, 41.24], [-3.79, 6.74, 39.31], [-3.77, 0.78, 39.32], [-5.45, 4.68, 39.21], [-5.45, 8.79, 39.21], [-2.11, 2.84, 39.21], [-2.11, 10.63, 39.21], [-7.12, 6.73, 39.11], [-0.44, 0.78, 39.11], [-2.2, 6.73, 37.18], [-5.36, 0.78, 37.18], [-3.78, 3.76, 36.29], [-3.78, 9.71, 36.3], [-5.47, 6.69, 35.52], [-2.06, 0.79, 35.45], [-0.48, 6.59, 33.48], [-7.04, 0.91, 33.56], [-2.14, 4.59, 33.35], [-2.23, 8.62, 33.64], [-5.36, 2.89, 33.39], [-5.38, 10.73, 33.64], [-3.88, 6.55, 33.41], [-3.7, 0.86, 33.38], [-5.62, 6.56, 31.47], [-2.05, 0.82, 31.36], [-6.71, 9.62, 30.99]], "relaxed_positions_A": [[-6.18, 11.79, 7.43], [-7.86, 1.9, 8.34], [-6.12, 3.88, 9.45], [-8.36, 11.89, 11.35], [-5.65, 1.98, 12.36], [-8.34, 3.97, 13.39], [-6.11, 0.0, 15.2], [-7.88, 1.98, 16.23], [-6.11, 3.97, 17.26], [-8.34, 0.0, 19.07], [-5.65, 1.98, 20.1], [-8.34, 3.97, 21.12], [-6.11, 0.0, 22.94], [-7.88, 1.98, 23.97], [-6.09, 3.95, 24.97], [-8.44, 0.18, 26.83], [-5.66, 2.04, 28.04], [-8.42, 3.95, 29.17], [-6.18, 5.84, 7.43], [-7.86, 7.85, 8.34], [-6.12, 9.83, 9.45], [-8.36, 5.94, 11.35], [-5.65, 7.93, 12.36], [-8.34, 9.92, 13.39], [-6.11, 5.95, 15.2], [-7.88, 7.93, 16.23], [-6.11, 9.92, 17.26], [-8.34, 5.95, 19.07], [-5.65, 7.93, 20.1], [-8.34, 9.92, 21.12], [-6.11, 5.95, 22.94], [-7.88, 7.93, 23.97], [-6.14, 9.93, 25.01], [-8.22, 5.84, 27.06], [-5.65, 7.99, 27.8], [-9.06, 10.19, 28.87], [-1.72, 11.79, 7.43], [-3.4, 1.9, 8.34], [-1.65, 3.88, 9.45], [-3.89, 11.89, 11.35], [-1.18, 1.98, 12.36], [-3.87, 3.97, 13.39], [-1.64, 0.0, 15.2], [-3.42, 1.98, 16.23], [-1.64, 3.97, 17.26], [-3.87, 0.0, 19.07], [-1.18, 1.98, 20.1], [-3.87, 3.97, 21.12], [-1.64, 0.0, 22.94], [-3.42, 1.98, 23.97], [-1.64, 3.97, 25.05], [-3.95, 0.14, 26.84], [-1.13, 2.06, 27.81], [-3.86, 3.94, 29.04], [-1.72, 5.84, 7.43], [-3.4, 7.85, 8.34], [-1.65, 9.83, 9.45], [-3.89, 5.94, 11.35], [-1.18, 7.93, 12.36], [-3.87, 9.92, 13.39], [-1.64, 5.95, 15.2], [-3.42, 7.93, 16.23], [-1.64, 9.92, 17.26], [-3.87, 5.95, 19.07], [-1.18, 7.93, 20.1], [-3.87, 9.92, 21.12], [-1.64, 5.95, 22.94], [-3.42, 7.93, 23.97], [-1.68, 9.93, 24.97], [-3.87, 5.89, 27.03], [-1.23, 7.93, 27.84], [-3.99, 10.06, 28.89], [-10.65, 11.79, 7.43], [-12.33, 1.9, 8.34], [-10.58, 3.88, 9.45], [-12.83, 11.89, 11.35], [-10.12, 1.98, 12.36], [-12.81, 3.97, 13.39], [-10.57, 0.0, 15.2], [-12.35, 1.98, 16.23], [-10.57, 3.97, 17.26], [-12.81, 0.0, 19.07], [-10.12, 1.98, 20.1], [-12.81, 3.97, 21.12], [-10.57, 0.0, 22.94], [-12.35, 1.98, 23.97], [-10.58, 3.99, 25.03], [-12.8, 0.18, 26.58], [-10.16, 2.14, 27.94], [-13.01, 4.07, 29.11], [-10.65, 5.84, 7.43], [-12.33, 7.85, 8.34], [-10.58, 9.83, 9.45], [-12.83, 5.94, 11.35], [-10.12, 7.93, 12.36], [-12.81, 9.92, 13.39], [-10.57, 5.95, 15.2], [-12.35, 7.93, 16.23], [-10.57, 9.92, 17.26], [-12.81, 5.95, 19.07], [-10.12, 7.93, 20.1], [-12.81, 9.92, 21.12], [-10.57, 5.95, 22.94], [-12.35, 7.93, 23.97], [-10.56, 9.91, 24.94], [-12.89, 5.87, 26.97], [-10.11, 7.8, 27.75], [-12.61, 9.86, 28.35], [-0.43, 3.75, 53.08], [-8.59, 6.7, 52.97], [-12.37, 0.8, 52.97], [-10.35, 6.84, 51.0], [-10.61, 0.68, 51.01], [-12.02, 4.77, 50.77], [-12.05, 8.82, 50.99], [-8.95, 2.74, 50.77], [-8.92, 10.59, 51.0], [-0.33, 6.84, 50.8], [-7.24, 0.67, 50.81], [-8.8, 6.75, 48.86], [-12.17, 0.76, 48.87], [-10.48, 3.76, 47.99], [-10.48, 9.71, 47.99], [-12.06, 6.73, 47.1], [-8.9, 0.78, 47.1], [-7.14, 6.74, 45.18], [-0.42, 0.78, 45.18], [-8.8, 4.68, 45.08], [-8.8, 8.79, 45.07], [-12.16, 2.84, 45.07], [-12.16, 10.63, 45.08], [-10.47, 6.73, 44.97], [-10.49, 0.78, 44.97], [-12.25, 6.73, 43.05], [-8.71, 0.78, 43.05], [-0.43, 3.76, 42.16], [-0.43, 9.71, 42.16], [-8.71, 6.73, 41.27], [-12.25, 0.78, 41.27], [-10.49, 6.74, 39.34], [-10.47, 0.78, 39.35], [-12.15, 4.68, 39.24], [-12.15, 8.79, 39.24], [-8.81, 2.84, 39.24], [-8.81, 10.63, 39.24], [-0.42, 6.73, 39.14], [-7.14, 0.78, 39.14], [-8.9, 6.73, 37.21], [-12.06, 0.78, 37.21], [-10.48, 3.76, 36.32], [-10.48, 9.71, 36.32], [-12.11, 6.73, 35.39], [-8.91, 0.81, 35.37], [-7.22, 6.64, 33.54], [-0.36, 0.88, 33.41], [-8.92, 4.67, 33.32], [-8.84, 8.75, 33.39], [-12.07, 2.85, 33.14], [-12.08, 10.7, 33.35], [-10.54, 6.71, 33.25], [-10.39, 0.84, 33.16], [-12.34, 6.84, 31.3], [-8.47, 0.84, 31.32], [-0.82, 9.69, 31.08], [-7.13, 3.75, 53.08], [-1.89, 6.7, 52.97], [-5.67, 0.8, 52.97], [-3.65, 6.84, 51.0], [-3.91, 0.68, 51.01], [-5.32, 4.77, 50.77], [-5.35, 8.82, 50.99], [-2.25, 2.74, 50.77], [-2.22, 10.59, 51.0], [-7.03, 6.84, 50.8], [-0.54, 0.67, 50.81], [-2.1, 6.75, 48.86], [-5.47, 0.76, 48.87], [-3.78, 3.76, 47.99], [-3.78, 9.71, 47.99], [-5.36, 6.73, 47.1], [-2.2, 0.78, 47.1], [-0.44, 6.74, 45.18], [-7.12, 0.78, 45.18], [-2.1, 4.68, 45.08], [-2.1, 8.79, 45.07], [-5.46, 2.84, 45.07], [-5.46, 10.63, 45.08], [-3.77, 6.73, 44.97], [-3.79, 0.78, 44.97], [-5.55, 6.73, 43.05], [-2.01, 0.78, 43.05], [-7.13, 3.76, 42.16], [-7.13, 9.71, 42.16], [-2.01, 6.73, 41.27], [-5.55, 0.78, 41.27], [-3.79, 6.74, 39.34], [-3.77, 0.78, 39.35], [-5.45, 4.68, 39.24], [-5.46, 8.79, 39.24], [-2.11, 2.84, 39.24], [-2.11, 10.63, 39.24], [-7.12, 6.73, 39.14], [-0.44, 0.78, 39.14], [-2.2, 6.73, 37.21], [-5.36, 0.78, 37.21], [-3.78, 3.76, 36.32], [-3.78, 9.71, 36.32], [-5.47, 6.69, 35.5], [-2.05, 0.8, 35.43], [-0.49, 6.59, 33.47], [-7.04, 0.92, 33.55], [-2.15, 4.59, 33.31], [-2.24, 8.61, 33.62], [-5.36, 2.89, 33.35], [-5.38, 10.74, 33.63], [-3.89, 6.54, 33.39], [-3.7, 0.87, 33.38], [-5.61, 6.58, 31.42], [-2.08, 0.83, 31.32], [-6.71, 9.62, 31.01]], "largest_force_eV_per_A": 0.046}, "notes_on_the_results": {"warnings": ["SrGa₂Te₄'s bare levels, and so the dipole, are those of its partly filled plane, and may be far from a real surface's. So may the line-up, where the crystals hardly bond."]}, "run_times": ["structure search with the learned potential PET-MAD and D3 (220 atoms): 263 s on 16 vCPUs (AMD EPYC).", "r²SCAN+rVV10 potentials and edges of a bulk crystal in our DFT code, 2 runs (3 to 14 atoms): 4 to 12 s each on 16 vCPUs (AMD EPYC, Intel Xeon).", "HSE06 band edges of a bulk crystal in our DFT code, 2 runs (3 to 14 atoms): 7 to 17 s each on 16 vCPUs (AMD EPYC).", "r²SCAN+rVV10 relaxation of a slab in our DFT code, 3 runs (108 to 220 atoms): 188 to 921 s each on 16 vCPUs (AMD EPYC, Intel Xeon).", "r²SCAN+rVV10 single point of a slab in our DFT code, 3 runs (108 to 220 atoms): 96 to 583 s each on 16 vCPUs (AMD EPYC, Intel Xeon)."]}